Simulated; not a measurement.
{"material": "P4₂/nmc ZrO₂(100) on Cmcm NaAlF₄(010)", "family": "junctions of semiconductors and insulators", "design": {"substrate": "NaAlF4", "film": "ZrO2 P4_2/nmc", "fit": 1}, "method": "One abrupt interface between two stoichiometric slabs in vacuum, at 0 K, with the film strained to the substrate. Indices are on the axes of each space group's standard setting. Each crystal was relaxed beforehand in r²SCAN+rVV10 in VASP. The learned potential PET-MAD ranked its faces and endings, and with D3 chose the arrangement, and but for magnetic metals and some other magnets set the film's thinning and inner displacements and each slab's far face, which DFT holds as they are. r²SCAN+rVV10 in our DFT code (PAW, 480 eV, dipole correction) relaxed up to 6 Å on each side of the interface, and the same atoms of each slab alone, for up to three pairs of endings. The values are those of the pair with the highest work of separation less the cost of its two cuts, which is the potential's less what the bare slabs gain in DFT. Band edges are those of the unstrained bulk crystals in HSE06, plus any spin–orbit shift from r²SCAN in VASP, lined up by the atoms' potentials in each slab's middle, and followed to the interface along any field there.", "check_against_measurements": {"summary": "The valence offsets were compared with published measurements on 103 pairs, whatever face was measured, and the conduction offsets on 40, many of them derived from measured gaps. They were 0.91 and 0.93 eV off (root mean square). Half of the valence offsets were within 0.38 eV, but 19 missed by over 1 eV, and the worst by 3.9 eV. Sorted afterwards, those with a face that is said to be made neutral by a partly filled plane, or with a warning of a field, did no better than predicting no change, and those with a gap of over 6 eV were about 1.2 eV off. The work and the dipole are unchecked. About a fifth of the library was added after this comparison: most of its magnets, ordered alloys and semimetals, every crystal of over 24 atoms, and those with Pr, Nd or a noble gas.", "properties": {"valence offset": {"bar": "missed, with a mean error in a change of 0.92 eV, against a bar of 0.35 and 1.76 for predicting no change", "least_change_taken_as_resolved": "0.95 eV"}, "conduction offset": {"bar": "missed, with a mean error in a change of 0.70 eV, against a bar of 0.35 and 1.42 for predicting no change", "least_change_taken_as_resolved": "0.95 eV"}}}, "known_limit": "Our DFT code often warns that a k-mesh, which is shifted off Γ, lacks the crystal's symmetry. For 107 bulk crystals with that warning, the HSE06 gaps were within 0.1 eV of VASP's. Its effect on the slabs is untested.", "warnings": ["Nothing tests how far the two crystals would react in time, or whether this interface could be grown. Other faces, endings or oxygen contents can give very different values."], "substrate": {"formula": "NaAlF4", "space_group": "Cmcm", "lattice_lengths_A": [3.606, 14.765, 5.215], "face": "(010)", "cells_in_the_ending": 1, "outer_planes_before_relaxing": "Na, F₂ at 0.4 Å, AlF at 1.6 Å, F₂ at 2.9 Å", "on_the_relaxed_bare_face": "each element's outermost atom lies at a depth of 0.0 Å for Na, 0.0 Å for F and 1.2 Å for Al", "hse06_gap_eV": 9.29, "r2scan_rvv10_gap_without_spin_orbit_coupling_eV": 7.71, "spin_orbit_coupling_included": false, "bare_ionisation_energy_eV": 9.59, "bare_electron_affinity_eV": 0.3}, "film": {"formula": "ZrO2", "space_group": "P4_2/nmc", "lattice_lengths_A": [3.596, 3.596, 5.201], "face": "(100)", "cells_in_the_ending": 1, "outer_planes_before_relaxing": "ZrO₂, ZrO₂ at 1.8 Å", "on_the_relaxed_bare_face": "each element's outermost atom lies at a depth of 0.0 Å for O and 0.3 Å for Zr", "note": "The lattice lengths are the unstrained crystal's, and the bare levels the strained film's.", "hse06_gap_eV": 5.69, "r2scan_rvv10_gap_without_spin_orbit_coupling_eV": 4.58, "spin_orbit_coupling_included": true, "bare_ionisation_energy_eV": 7.1, "bare_electron_affinity_eV": 1.4}, "fit": "1 cell of ZrO₂(100) on 1 of NaAlF₄(010), with [010] along [100], in 18.8 Å² and 69 atoms; the film is strained by +0.3% and +0.3% in the plane and +0.1% along its normal", "values": {"valence_offset_eV": 3.15, "conduction_offset_eV": -0.45, "work_of_separation_J_per_m2": 1.34, "shortest_distance_across_A": 2.19, "interface_dipole_eV": 0.65, "alignment": "straddling (type I), with the lower conduction edge in ZrO₂ and the higher valence edge in ZrO₂"}, "standard_errors": {}, "definitions": {"valence_offset_eV": "The film's valence edge less the substrate's.", "conduction_offset_eV": "The film's conduction edge less the substrate's.", "work_of_separation_J_per_m2": "The energy to part the interface into two relaxed slabs, with the film still strained.", "shortest_distance_across_A": "The shortest distance between an atom of the substrate and one of the film.", "interface_dipole_eV": "How far joining raises the film's levels against the substrate's, from where a common vacuum level puts them."}, "search": ["the learned potential PET-MAD, with D3's dispersion, relaxed 32 placings, and has a work of separation of 1.43 J/m² for this one", "NaAlF₄ ends, before relaxing and in one cell of its face, in Na, F₂ at 0.4 Å, AlF at 1.6 Å, F₂ at 2.9 Å", "ZrO₂ ends, before relaxing and in one cell of its face, in ZrO₂, ZrO₂ at 1.8 Å"], "other_endings": [], "bonding": "shortest distance across 2.19 Å (O–Na, the film's atom first); contacts within 1.17 times their covalent radii and 0.7 Å of both atoms' shortest: O–Na 10.6 per nm² at 2.19–2.41 Å, Zr–F 5.3 per nm² at 2.35 Å", "structure": {"cell_A": [[3.606, 0.0, 0.0], [0.0, 5.215, 0.0], [0.0, 0.0, 53.76]], "symbols": "Na F F Al F F F F Al F F Na Na F F Al F F F F Al F F Na Na F F Al F F F F Al F F Na Zr O O Zr O O Zr O O Zr O O Zr O O Zr O O Zr O O Zr O O Zr O O Zr O O Zr O O", "substrate_atoms": 36, "positions_from_the_learned_potential_A": [[1.8, 3.92, 6.83], [3.6, 0.04, 6.84], [3.61, 2.58, 6.85], [3.61, 1.3, 8.05], [1.8, 1.3, 8.15], [3.6, 2.6, 9.36], [3.61, 5.21, 9.35], [1.8, 3.91, 10.56], [0.0, 3.91, 10.63], [0.0, 5.16, 11.89], [0.0, 2.67, 11.89], [1.8, 1.3, 12.24], [0.0, 3.91, 13.86], [1.8, 0.06, 14.21], [1.8, 2.55, 14.21], [1.8, 1.3, 15.48], [0.0, 1.3, 15.54], [1.8, 2.61, 16.74], [1.8, 0.0, 16.74], [0.0, 3.91, 17.95], [1.8, 3.91, 18.01], [1.8, 5.16, 19.27], [1.8, 2.67, 19.27], [0.0, 1.3, 19.63], [1.8, 3.91, 21.24], [0.0, 0.06, 21.6], [0.0, 2.55, 21.6], [0.0, 1.29, 22.86], [1.8, 1.32, 22.94], [0.0, 2.49, 24.25], [0.0, 5.11, 24.03], [1.8, 3.87, 25.33], [0.0, 3.93, 25.39], [0.0, 0.07, 26.5], [3.6, 2.84, 26.83], [1.8, 1.21, 26.97], [0.0, 3.89, 46.59], [1.8, 5.02, 46.93], [1.8, 2.57, 46.87], [1.81, 1.23, 45.33], [0.0, 0.04, 45.07], [0.0, 2.6, 45.04], [3.6, 3.45, 43.11], [1.8, 4.39, 43.11], [1.81, 1.8, 43.27], [1.8, 0.78, 41.43], [3.61, 4.97, 41.43], [3.61, 2.37, 41.43], [3.6, 3.38, 39.63], [1.8, 4.4, 39.63], [1.8, 1.79, 39.63], [1.8, 0.78, 37.83], [3.61, 4.97, 37.83], [3.61, 2.37, 37.83], [3.6, 3.38, 36.03], [1.8, 4.4, 36.03], [1.8, 1.79, 36.03], [1.8, 0.78, 34.23], [3.61, 4.97, 34.23], [3.61, 2.37, 34.23], [3.61, 3.43, 32.51], [1.8, 4.4, 32.5], [1.8, 1.79, 32.42], [1.81, 1.02, 30.46], [0.0, 5.1, 30.59], [0.0, 2.48, 30.66], [3.61, 3.66, 29.02], [1.8, 4.77, 28.77], [1.8, 2.29, 28.88]], "relaxed_positions_A": [[1.8, 3.92, 6.83], [3.6, 0.04, 6.84], [3.61, 2.58, 6.85], [3.61, 1.3, 8.05], [1.8, 1.3, 8.15], [3.6, 2.6, 9.36], [3.61, 5.21, 9.35], [1.8, 3.91, 10.56], [0.0, 3.91, 10.63], [0.0, 5.16, 11.89], [0.0, 2.67, 11.89], [1.8, 1.3, 12.24], [0.0, 3.91, 13.86], [1.8, 0.06, 14.21], [1.8, 2.55, 14.21], [1.8, 1.3, 15.48], [0.0, 1.3, 15.54], [1.8, 2.61, 16.74], [1.8, 0.0, 16.74], [0.0, 3.91, 17.95], [1.8, 3.91, 18.01], [1.8, 5.16, 19.27], [1.8, 2.67, 19.27], [0.0, 1.3, 19.63], [1.8, 3.91, 21.24], [0.0, 0.06, 21.6], [0.0, 2.55, 21.6], [0.0, 1.29, 22.86], [1.8, 1.32, 22.92], [0.0, 2.49, 24.24], [0.0, 5.1, 24.02], [1.8, 3.87, 25.32], [0.0, 3.92, 25.39], [0.0, 0.07, 26.49], [3.61, 2.85, 26.83], [1.8, 1.2, 27.0], [0.0, 3.88, 46.6], [1.8, 5.01, 46.94], [1.8, 2.56, 46.89], [1.81, 1.22, 45.35], [0.0, 0.02, 45.09], [0.0, 2.59, 45.05], [3.6, 3.44, 43.13], [1.8, 4.38, 43.13], [1.81, 1.78, 43.28], [1.8, 0.76, 41.44], [3.61, 4.96, 41.45], [3.61, 2.35, 41.44], [3.61, 3.37, 39.65], [1.8, 4.39, 39.64], [1.8, 1.78, 39.65], [1.8, 0.76, 37.84], [3.61, 4.96, 37.85], [3.61, 2.35, 37.84], [3.61, 3.37, 36.05], [1.8, 4.39, 36.04], [1.8, 1.78, 36.05], [1.8, 0.76, 34.24], [3.61, 4.96, 34.25], [3.61, 2.35, 34.24], [3.61, 3.42, 32.52], [1.8, 4.4, 32.5], [1.8, 1.79, 32.44], [1.8, 1.02, 30.47], [0.0, 5.08, 30.61], [0.0, 2.46, 30.67], [3.61, 3.67, 29.04], [1.8, 4.79, 28.78], [1.8, 2.3, 28.9]], "largest_force_eV_per_A": 0.07}, "run_times": ["structure search with the learned potential PET-MAD and D3 (69 atoms): 280 s on 16 vCPUs (AMD EPYC).", "r²SCAN+rVV10 potentials and edges of a bulk crystal in our DFT code, 2 runs (6 to 12 atoms): 4 to 8 s each on 16 vCPUs (AMD EPYC, Intel Xeon).", "HSE06 band edges of a bulk crystal in our DFT code, 2 runs (6 to 12 atoms): 6 s each on 16 vCPUs (AMD EPYC).", "r²SCAN+rVV10 relaxation of a slab in our DFT code, 3 runs (33 to 69 atoms): 32 to 343 s each on 16 vCPUs (AMD EPYC, Intel Xeon).", "r²SCAN+rVV10 single point of a slab in our DFT code, 3 runs (33 to 69 atoms): 22 to 40 s each on 16 vCPUs (Intel Xeon)."]}